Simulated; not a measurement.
{"formula": "FrCuH4", "space_group": "C2/m", "property": "relaxed structure and formation energy", "method": {"name": "r²SCAN", "program": "dft", "known_error": "On compounds other than oxides and halides in our tests, it missed measured formation enthalpies by 0.06 eV per atom and volumes by 1.6% on average."}, "notes": ["The values with spin–orbit coupling rest on a further run, with no atom moved. All the others leave it out.", "The hull is built from a list of measured and predicted phases of these elements, in the same method. Most of those were relaxed by a learned potential and then loosely by DFT, which in a few left the potential's cell as it was.", "The formation energy leaves out zero-point energy, which matters with so much hydrogen.", "A label such as H1 counts that element's sites, in the structure's order.", "The formation energy is relative to bcc Fr (a calculated form, as the solid has never been made), fcc Cu and H₂ molecules.", "Our list of phases has no other structure of this formula, so none was compared.", "Nearly all the compounds of Fr from which the hull is built are copies of like elements' compounds, so a missing competing phase is likelier than usual.", "Francium has no stable isotope, so this crystal is radioactive.", "The gap in r²SCAN is typically 20 to 30% too narrow, by our tests."], "values": {"formation_energy_eV_per_atom": -0.056, "energy_above_hull_meV_per_atom": 12, "band_gap_eV": 1.86, "gap_is_direct": false, "least_direct_gap_eV": 1.94, "density_g_per_cm3": 4.17, "volume_Å3_per_atom": 19.27, "magnetic_order": "none", "formation_energy_with_spin_orbit_eV_per_atom": -0.057, "band_gap_with_spin_orbit_eV": 1.86, "least_direct_gap_with_spin_orbit_eV": 1.94, "dimensions_of_bonding": 3, "is_polar": false, "nearest_neighbours_Å": {"H–H": 0.75, "Cu–H": 1.53, "Fr–H": 3.09}, "neighbours": {"Fr": "14 H at 3.09 to 3.66 Å and 1 Cu at 3.30 Å", "Cu": "3 H (1 at 1.53 and 2 at 1.70 Å) [distorted CuH₃ trigonal plane]", "H1": "2 Cu at 1.70 Å (85° apart) and 4 Fr (2 at 3.39 and 2 at 3.66 Å)", "H2": "1 Cu at 1.53 Å and 4 Fr (1 at 3.09, 2 at 3.45 and 1 at 3.58 Å)", "H3": "1 H at 0.75 Å and 3 Fr (1 at 3.36, 1 at 3.42 and 1 at 3.50 Å)"}, "shortest_distances_of_other_pairs_Å": {"Cu–Cu": 2.3}, "lowest_mixture_of_other_formulas": [{"formula": "Fr2CuH3", "space_group": "C2/c", "share_of_atoms": 0.5, "formation_energy_eV_per_atom": -0.137, "structure_is_by_analogy": true}, {"formula": "H2", "share_of_atoms": 0.417}, {"formula": "Cu", "share_of_atoms": 0.083}], "energy_above_that_mixture_meV_per_atom": 12}, "structure": {"cell": {"a": 10.442, "b": 6.847, "c": 6.577, "beta": 100.4}, "sites": [["Fr", "4i", 0.2299, 0, 0.2331], ["Cu", "4i", 0.4102, 0, 0.8698], ["H", "4g", 0, 0.3179, 0], ["H", "4i", 0.2832, 0, 0.7105], ["H", "8j", 0.0124, 0.2878, 0.4496]], "relaxed_in": "r²SCAN", "before_relaxation": {"source": "a guess, made by putting other elements into another crystal's structure, with its cell estimated from like compounds, by learned potentials and a fit to DFT's volumes", "space_group": "C2/m", "cell": {"a": 11.477, "b": 6.851, "c": 6.235, "beta": 105.07}, "sites": [["Fr", "4i", 0.2207, 0, 0.2316], ["Cu", "4i", 0.4063, 0, 0.8777], ["H", "4g", 0, 0.3113, 0], ["H", "4i", 0.2757, 0, 0.7305], ["H", "8j", 0.0045, 0.2805, 0.4416]]}}, "notes_on_the_results": {"notes": ["DFT reaches this structure both by itself and after a learned potential has taken the relaxation's first steps. No distortion of lower symmetry was looked for, except any that an order of spins or orbitals brings, so the crystal may be unstable against one.", "Through its 3 H, Cu shares an edge with 1 Cu. That count leaves out Fr.", "No moments survive from a start with parallel spins.", "The band gap is indirect, from the zone-boundary point k = (1, 0, 0) to a point near k = (0.41, 0, 0.05). The least direct gap lies at a point near k = (0.48, 0, 0.06). Here k is in the reciprocal axes of the conventional cell."]}, "run_times": {"relaxation_and_ground_state": ["The learned potential PET-MAD, first guess at the structure, which DFT may not use (12 atoms): 16 s on 4 vCPUs (Intel Xeon).", "r²SCAN single point, 3 runs (12 atoms): from 9 s (24 k-points) to 35 s (48 k-points, spin-polarised) on 4 vCPUs (Intel Xeon), summing to 78 s.", "r²SCAN relaxation, 2 runs (12 atoms): 13 s (180 k-points, 2 steps) and 29 s (48 k-points, 14 steps) on 16 vCPUs.", "r²SCAN relaxation, 2 runs (12 atoms): 44 s (24 k-points, 7 steps) and 57 s (30 k-points, 8 steps) on 4 vCPUs (Intel Xeon).", "r²SCAN single point with band energies (12 atoms, 48 k-points, bands at 107 k-points): 9 s on 16 vCPUs (Intel Xeon).", "r²SCAN single point with band energies, 2 runs (12 atoms, 48 k-points): 17 s (bands at 45 k-points) and 19 s (bands at 50 k-points) on 4 vCPUs (Intel Xeon).", "r²SCAN+SOC single point with band energies (12 atoms, 24 k-points, bands at 13 k-points): 14 s on 16 vCPUs (Intel Xeon).", "Together these used 33 vCPU-minutes."]}}